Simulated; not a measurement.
{"material": "P6/mmm YGa₂(11-20) on P-3m1 SrZn₂P₂(0001)", "family": "metals on semiconductors and insulators", "design": {"substrate": "SrZn2P2", "film": "YGa2", "fit": 1}, "method": "One abrupt interface between two stoichiometric slabs in vacuum, at 0 K, with the film strained to the substrate. Indices are on the axes of each space group's standard setting. Each crystal was relaxed beforehand in r²SCAN+rVV10 in VASP. The learned potential PET-MAD ranked its faces and endings, and with D3 chose the arrangement, and but for magnetic metals and some other magnets set the film's thinning and inner displacements and each slab's far face, which DFT holds as they are. r²SCAN+rVV10 in our DFT code (PAW, 480 eV, dipole correction) relaxed up to 6 Å on each side of the interface, and the same atoms of each slab alone, for up to three pairs of endings. The values are those of the pair with the highest work of separation less the cost of its two cuts, which is the potential's less what the bare slabs gain in DFT. Band edges are those of the unstrained bulk crystals in HSE06, plus any spin–orbit shift from r²SCAN in VASP, lined up by the atoms' potentials in each slab's middle, and followed to the interface along any field there.", "check_against_measurements": {"summary": "The barriers were compared with published measurements on 249 pairs, whatever face was measured and with a pair's two barriers related by its measured gap, and were 0.45 eV off for electrons and 0.53 for holes (root mean square), with the largest misses on wide gaps. Their differences between two substrates under one metal beat predicting none, though for electrons only narrowly without the gaps of over 5 eV, but those between two metals on one substrate didn't: they were 0.44 eV off against 0.38, though 70% of those measured at 0.2 eV or more had the right sign. The works were compared with those of 62 pairs, mostly from liquid drops on ceramics or glass and then raised by 28% (the median by which the solid metals' calculated surface energies exceed their liquids' measured surface tensions), and were 0.76 J/m² too high on average, most of all on nitrides, SiC and diamond, and their differences were worse than predicting none (1.04 against 0.54 J/m²). The dipole is unchecked. Where two metals' barriers were calculated to differ by 0.65 eV or more, the measured difference was typically a third of that, so a ranking of metals is the calculation's, and may not hold in real contacts. The 25 electron barriers that were calculated at 0.6 eV or less, with 1.5 eV or more for holes, were 0.5 eV too low on average. About a fifth of the library was added after this comparison: most of its magnets, ordered alloys and semimetals, every crystal of over 24 atoms, and those with Pr, Nd or a noble gas. Eleven electron barriers with those metals, seven of them Cr's, were then 0.77 eV off, or 0.43 without Cr on BN, which was 2.2 eV too low. Three more were stopped unfinished.", "properties": {"electron barrier": {"bar": "missed, with an error in a change of substrate of 0.63 eV, against a bar of 0.40 and 1.31 for predicting no change", "least_change_taken_as_resolved": "0.65 eV"}, "hole barrier": {"bar": "missed, with an error in a change of substrate of 0.80 eV, against a bar of 0.40 and 1.71 for predicting no change", "least_change_taken_as_resolved": "0.8 eV"}}, "failed": {"a barrier's change between two metals on one substrate": "an error of 0.44 eV, against a bar of 0.40 and 0.38 for predicting no change", "work of separation": "an error in a change of 1.04 J/m², against a bar of 0.45 and 0.54 for predicting no change"}}, "known_limit": "Against measurements of liquid metals on crystals with a gap, this method's works of separation did worse than predicting no change. They are those of ideal, clean faces, and can be many times the measured ones, above all on diamond, SiC and nitrides.", "warnings": ["Nothing tests how far the two crystals would react in time, or whether this interface could be grown. Other faces, endings or oxygen contents can give very different values."], "substrate": {"formula": "SrZn2P2", "space_group": "P-3m1", "lattice_lengths_A": [4.068, 4.068, 7.079], "face": "(0001)", "cells_in_the_ending": 1, "outer_planes_before_relaxing": "Zn, P at 0.7 Å, Sr at 2.6 Å", "on_the_relaxed_bare_face": "each element's outermost atom lies at a depth of 0.0 Å for Zn, 0.3 Å for P and 2.4 Å for Sr", "hse06_gap_eV": 1.45, "r2scan_rvv10_gap_without_spin_orbit_coupling_eV": 1.05, "spin_orbit_coupling_included": true, "bare_ionisation_energy_eV": 5.01, "bare_electron_affinity_eV": 3.57}, "film": {"formula": "YGa2", "space_group": "P6/mmm", "lattice_lengths_A": [4.164, 4.164, 4.111], "face": "(11-20)", "cells_in_the_ending": 1, "outer_planes_before_relaxing": "YGa₂, YGa₂ at 2.1 Å", "on_the_relaxed_bare_face": "each element's outermost atom lies at a depth of 0.0 Å for Ga and 0.3 Å for Y", "note": "The lattice lengths are the unstrained crystal's, and the bare levels the strained film's.", "bare_work_function_eV": 4.41}, "fit": "1 cell of YGa₂(11-20) on 2 of SrZn₂P₂(0001), with [0001] along [11-20], in 28.7 Å² and 58 atoms; the film is strained by −1.0% and −2.3% in the plane and +1.2% along its normal", "values": {"electron_barrier_eV": 1.02, "hole_barrier_eV": 0.42, "work_of_separation_J_per_m2": 1.58, "shortest_distance_across_A": 2.47, "interface_dipole_eV": -0.19}, "standard_errors": {}, "definitions": {"electron_barrier_eV": "The substrate's conduction edge less the Fermi level.", "hole_barrier_eV": "The Fermi level less the substrate's valence edge.", "work_of_separation_J_per_m2": "The energy to part the interface into two relaxed slabs, with the film still strained.", "shortest_distance_across_A": "The shortest distance between an atom of the substrate and one of the film.", "interface_dipole_eV": "How far joining raises the film's levels against the substrate's, from where a common vacuum level puts them."}, "search": ["the learned potential PET-MAD, with D3's dispersion, relaxed 32 placings, and has a work of separation of 1.64 J/m² for this one", "SrZn₂P₂ ends, before relaxing and in one cell of its face, in Zn, P at 0.7 Å, Sr at 2.6 Å", "YGa₂ ends, before relaxing and in one cell of its face, in YGa₂, YGa₂ at 2.1 Å"], "other_endings": [], "bonding": "shortest distance across 2.47 Å (Ga–Zn, the film's atom first); contacts within 1.17 times their covalent radii and 0.7 Å of both atoms' shortest: Ga–Zn 10.5 per nm² at 2.47–2.70 Å, Y–P 3.5 per nm² at 2.82 Å, Y–Zn 3.5 per nm² at 3.10 Å", "structure": {"cell_A": [[4.068, 0.0, 0.0], [0.0, 7.046, 0.0], [0.0, 0.0, 53.76]], "symbols": "Zn P Sr P Zn Zn P Sr P Zn Zn P Sr P Zn Zn P Sr P Zn Zn P Sr P Zn Zn P Sr P Zn Zn P Sr P Zn Zn P Sr P Zn Y Ga Ga Y Ga Ga Y Ga Ga Y Ga Ga Y Ga Ga Y Ga Ga", "substrate_atoms": 40, "positions_from_the_learned_potential_A": [[2.03, 1.18, 7.25], [4.06, 2.35, 7.6], [4.07, 0.0, 9.67], [2.03, 1.17, 11.6], [-0.0, 2.35, 12.27], [2.03, 1.17, 14.11], [-0.0, 2.35, 14.78], [0.0, 0.0, 16.73], [2.03, 1.17, 18.68], [-0.0, 2.35, 19.34], [2.03, 1.17, 21.19], [-0.0, 2.35, 21.85], [0.0, 0.0, 23.81], [2.03, 1.17, 25.76], [-0.0, 2.35, 26.42], [2.03, 1.17, 28.27], [4.07, 2.35, 28.92], [4.07, 7.04, 30.9], [2.03, 1.16, 32.77], [4.07, 2.28, 33.63], [4.07, 4.7, 7.25], [2.03, 5.87, 7.6], [2.03, 3.52, 9.67], [4.07, 4.7, 11.6], [2.03, 5.87, 12.27], [4.07, 4.7, 14.11], [2.03, 5.87, 14.78], [2.03, 3.52, 16.73], [4.07, 4.7, 18.68], [2.03, 5.87, 19.34], [4.07, 4.7, 21.19], [2.03, 5.87, 21.85], [2.03, 3.52, 23.81], [4.07, 4.7, 25.76], [2.03, 5.87, 26.42], [4.07, 4.7, 28.27], [2.03, 5.87, 28.92], [2.03, 3.52, 30.89], [4.07, 4.66, 32.89], [2.03, 5.86, 33.5], [4.06, 1.02, 46.21], [2.02, 3.3, 46.51], [2.03, 5.79, 46.5], [4.06, 4.55, 44.2], [2.02, 6.85, 44.22], [2.03, 2.25, 44.22], [4.06, 1.02, 42.08], [2.03, 3.36, 42.07], [2.03, 5.74, 42.07], [4.06, 4.55, 39.93], [2.01, 6.9, 39.97], [2.03, 2.23, 39.92], [4.07, 1.05, 37.75], [2.02, 3.36, 37.77], [2.03, 5.74, 37.89], [4.06, 4.63, 35.7], [2.02, 6.88, 35.76], [2.03, 2.28, 35.45]], "relaxed_positions_A": [[2.03, 1.18, 7.25], [4.06, 2.35, 7.6], [4.07, 0.0, 9.67], [2.03, 1.17, 11.6], [0.0, 2.35, 12.27], [2.03, 1.17, 14.11], [0.0, 2.35, 14.78], [0.0, 0.0, 16.73], [2.03, 1.17, 18.68], [0.0, 2.35, 19.34], [2.03, 1.17, 21.19], [0.0, 2.35, 21.85], [0.0, 0.0, 23.81], [2.03, 1.17, 25.76], [0.0, 2.35, 26.42], [2.03, 1.17, 28.27], [4.07, 2.35, 28.93], [4.07, 7.06, 30.9], [2.03, 1.18, 32.86], [4.07, 2.31, 33.64], [4.07, 4.7, 7.25], [2.03, 5.87, 7.6], [2.03, 3.52, 9.67], [4.07, 4.7, 11.6], [2.03, 5.87, 12.27], [4.07, 4.7, 14.11], [2.03, 5.87, 14.78], [2.03, 3.52, 16.73], [4.07, 4.7, 18.68], [2.03, 5.87, 19.34], [4.07, 4.7, 21.19], [2.03, 5.87, 21.85], [2.03, 3.52, 23.81], [4.07, 4.7, 25.76], [2.03, 5.87, 26.42], [4.07, 4.7, 28.27], [2.03, 5.87, 28.94], [2.03, 3.53, 30.87], [4.07, 4.68, 32.88], [2.03, 5.85, 33.48], [4.06, 0.99, 46.16], [2.02, 3.26, 46.46], [2.03, 5.76, 46.45], [4.06, 4.51, 44.15], [2.02, 6.82, 44.17], [2.03, 2.21, 44.17], [4.06, 0.99, 42.03], [2.03, 3.32, 42.02], [2.03, 5.71, 42.02], [4.06, 4.51, 39.91], [2.03, 6.86, 39.93], [2.03, 2.19, 39.88], [4.06, 1.03, 37.71], [2.03, 3.33, 37.74], [2.03, 5.72, 37.86], [4.06, 4.63, 35.7], [2.03, 6.85, 35.73], [2.03, 2.24, 35.42]], "largest_force_eV_per_A": 0.068}, "run_times": ["structure search with the learned potential PET-MAD and D3 (58 atoms): 94 s on 16 vCPUs (Intel Xeon).", "r²SCAN+rVV10 potentials and edges of a bulk crystal in our DFT code (5 atoms): 5 s on 16 vCPUs (AMD EPYC).", "HSE06 band edges of a bulk crystal in our DFT code (5 atoms): 10 s on 16 vCPUs (Intel Xeon).", "r²SCAN+rVV10 relaxation of a slab in our DFT code, 3 runs (18 to 58 atoms): 14 to 84 s each on 16 vCPUs (AMD EPYC).", "r²SCAN+rVV10 single point of a slab in our DFT code, 3 runs (18 to 58 atoms): 17 to 138 s each on 16 vCPUs (AMD EPYC, Intel Xeon)."]}